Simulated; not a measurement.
{"property": "how strain changes a point defect's energies", "host": "3C-SiC", "formula": "SiC", "defect": "Pt on a site of Si", "symbol": "Pt_Si", "method": "Plane-wave PAW DFT, in a supercell of 256 sites with one k-point away from Γ, Gaussian smearing of 0.01 eV and no symmetry, at 0 K and without vibrations, dispersion or spin–orbit coupling. Each charge starts from its own lowest site, structure and spin, which a search of many sites, rebonded shapes and random moves had found in r²SCAN and HSE06, without strain. Other low shapes or spins were tried again here, and any that came lower was taken. HSE06 relaxed the atoms to 0.005 eV/Å without strain, and to 0.01 at each strain of the series. DD-r²SCAN and r²SCAN each moved the atoms again, without strain. Each method has its own lattice and elastic constants, and its cutoff's middle is 390 eV in HSE06, 570 eV in DD-r²SCAN and 570 eV in r²SCAN. DD-r²SCAN is a dielectric-dependent global hybrid on r²SCAN, whose 15.3% of exact exchange is the inverse of r²SCAN's optical permittivity. G₀W₀ gives only the slope of the host's gap, on r²SCAN's orbitals and lattice and among 6×6×6 k-points. Each relaxed cell was searched for lower electronic states, with an open shell's net spin held. A strained one starts from the unstrained structure and magnetic order, so another form may come lower under strain. Dipoles come from the stress less the perfect supercell's, averaged over the defect's own symmetry. Charged formation energies have Kumagai and Oba's correction, with r²SCAN's static permittivity and its slope in the strain. Their dipoles take the band edge's own slope, in place of the program's estimated offset.", "known_error": "Against measurements, and as a share of their mean size, HSE06 missed the volumes of 12 dopants in Si, Ge, GaAs and diamond by 20% on average, the pressure shifts of 16 levels in Si, Ge, GaAs and InP by 19%, and the traceless dipoles of 6 defects in Si and diamond by 26%, with every clear sign right. Most of those levels' shifts are largely the band's own. No other host was checked, and so no oxide or nitride.", "definitions": "Strain and stress are positive in tension. The conventional cell's a lies along x and its b in the plane of x and y, and tensors are listed as xx, yy, zz, yz, xz and xy. The elastic dipole is minus the formation energy's slope in the strain, with the atoms' chemical potentials fixed. The relaxation volume is that energy's slope in the pressure, where 1 Å³ is 6.24 meV/GPa. It's the crystal's change of volume at a fixed number of sites. An atom's listed neighbours are only its nearest, and may leave out bonds that are over about a tenth longer. A charged defect's values depend on where its electrons go, and have the Fermi level tied to the valence band's top unless they name the conduction band. Where a strain splits either edge, dipoles and slopes take its mean, while the series takes the highest valence state and the lowest conduction one. Under biaxial strain the crystal is a film on the named plane with a free face, and under uniaxial stress a bar along the named direction with free sides, both by linear elasticity. Slopes are for the printed orientation under each equivalent plane or direction. The series takes at each sign the one that lowers the energy most, as if the defect could turn. Each charge is oriented and turned by itself, so the difference of two charges' printed slopes needn't be a level's.", "notes": ["At the charge 0: Another spin lay close in the search, so the spin is uncertain.", "At the charge -1: Another spin lay close in the search, so the spin is uncertain.", "By the search it can also take the charge +2, at which it wasn't strained."], "host_crystal": {"space_group": "F-43m", "a_b_c_Å": {"HSE06": [4.349, 4.349, 4.349], "DD-r²SCAN": [4.344, 4.344, 4.344], "r²SCAN": [4.357, 4.357, 4.357]}, "volume_per_atom_Å3": {"HSE06": 10.28, "DD-r²SCAN": 10.25, "r²SCAN": 10.34}, "bulk_modulus_GPa": {"HSE06": 232, "DD-r²SCAN": 235, "r²SCAN": 226}, "elastic_constants_in_HSE06_GPa": {"C11": 416, "C12": 140, "C44": 259}, "band_gap_eV": {"HSE06": 2.22, "DD-r²SCAN": 2.6, "r²SCAN": 1.72}, "gap_under_pressure_meV_per_GPa": {"HSE06": -2.6, "DD-r²SCAN": -1.9, "r²SCAN": -2.8, "G₀W₀": -0.7}, "dipole_to_add_per_unit_charge_for_the_conduction_band_in_HSE06_eV": [-0.6, -0.6, -0.6, 0.0, 0.0, 0.0]}, "states": [{"charge": 1, "net_spin_μB": 1, "structure_in_HSE06": {"point_group_within_0.04_Å": "-42m", "in_words": "One Pt has 4 C at 2.02 Å, and lies on a site of Si, which in the perfect crystal has 4 neighbours at a mean 1.88 Å. The largest moments, in μB, are 0.31 on Pt.", "nearest_atoms_Å": ["Pt 0.00 0.00 0.00", "C 1.14 1.21 1.14", "C 1.14 -1.21 -1.14", "C -1.14 1.21 -1.14", "C -1.14 -1.21 1.14"]}, "Bader_charges_and_volumes_in_HSE06": "Pt +0.39 e and 16.2 Å³; the perfect host's C -2.86 e and 16.3 Å³; the perfect host's Si +2.86 e and 4.3 Å³", "elastic_dipole_eV": {"HSE06": [6.3, 12.7, 6.3, 0.0, 0.0, 0.0], "DD-r²SCAN": [6.6, 13.1, 6.6, 0.0, 0.0, 0.0], "r²SCAN": [6.7, 12.8, 6.7, 0.0, 0.0, 0.0]}, "relaxation_volume_Å3": {"HSE06": 5.8, "DD-r²SCAN": 6.0, "r²SCAN": 6.2}, "relaxation_volume_with_the_Fermi_level_at_the_conduction_band_Å3": {"HSE06": 5.4, "DD-r²SCAN": 5.7, "r²SCAN": 5.7}, "slopes_of_the_formation_energy": {"meV_per_%_of_biaxial_strain": {"(0 0 1), (1 0 0)": {"HSE06": -148, "DD-r²SCAN": -154, "r²SCAN": -152}, "(0 1 0)": {"HSE06": -40, "DD-r²SCAN": -45, "r²SCAN": -51}}, "meV_per_%_of_strain_under_uniaxial_stress": {"[1 1 0], [1 -1 0], [0 1 1], [0 1 -1]": {"HSE06": -78, "DD-r²SCAN": -82, "r²SCAN": -81}, "[1 0 -1], [1 0 1]": {"HSE06": -21, "DD-r²SCAN": -24, "r²SCAN": -27}}}}, {"charge": 0, "net_spin_μB": 2, "structure_in_HSE06": {"point_group_within_0.04_Å": "-42m", "in_words": "One Pt has 4 C at 2.04 Å, and lies on a site of Si, which in the perfect crystal has 4 neighbours at a mean 1.88 Å. The largest moments, in μB, are 0.65 on Pt, 0.15 on C, 0.15 on C and 0.15 on C.", "nearest_atoms_Å": ["Pt 0.00 0.00 0.00", "C 1.14 1.20 1.20", "C 1.14 -1.20 -1.20", "C -1.14 1.20 -1.20", "C -1.14 -1.20 1.20"]}, "Bader_charges_and_volumes_in_HSE06": "Pt +0.31 e and 16.6 Å³", "elastic_dipole_eV": {"HSE06": [4.9, 11.7, 11.7, 0.0, 0.0, 0.0], "DD-r²SCAN": [5.2, 12.1, 12.1, 0.0, 0.0, 0.0], "r²SCAN": [5.3, 11.7, 11.7, 0.0, 0.0, 0.0]}, "relaxation_volume_Å3": {"HSE06": 6.5, "DD-r²SCAN": 6.7, "r²SCAN": 6.8}, "slopes_of_the_formation_energy": {"meV_per_%_of_biaxial_strain": {"(0 0 1), (0 1 0)": {"HSE06": -87, "DD-r²SCAN": -95, "r²SCAN": -94}, "(1 0 0)": {"HSE06": -200, "DD-r²SCAN": -209, "r²SCAN": -200}}, "meV_per_%_of_strain_under_uniaxial_stress": {"[1 1 0], [1 -1 0], [1 0 -1], [1 0 1]": {"HSE06": -46, "DD-r²SCAN": -50, "r²SCAN": -50}, "[0 1 1], [0 1 -1]": {"HSE06": -106, "DD-r²SCAN": -111, "r²SCAN": -106}}}}, {"charge": -1, "net_spin_μB": 3, "structure_in_HSE06": {"point_group_within_0.04_Å": "-43m", "in_words": "One Pt has 4 C at 2.07 Å, and lies on a site of Si, which in the perfect crystal has 4 neighbours at a mean 1.88 Å. The largest moments, in μB, are 1.02 on Pt, 0.21 on C, 0.21 on C and 0.21 on C.", "nearest_atoms_Å": ["Pt 0.00 0.00 0.00", "C 1.20 -1.20 -1.20", "C -1.20 1.20 -1.20", "C -1.20 -1.20 1.20", "C 1.20 1.20 1.20"]}, "Bader_charges_and_volumes_in_HSE06": "Pt +0.22 e and 17.0 Å³", "elastic_dipole_eV": {"HSE06": [10.7, 10.7, 10.7, 0.0, 0.0, 0.0], "DD-r²SCAN": [11.3, 11.3, 11.3, 0.0, 0.0, 0.0], "r²SCAN": [10.7, 10.7, 10.7, 0.0, 0.0, 0.0]}, "relaxation_volume_Å3": {"HSE06": 7.4, "DD-r²SCAN": 7.7, "r²SCAN": 7.6}, "relaxation_volume_with_the_Fermi_level_at_the_conduction_band_Å3": {"HSE06": 7.8, "DD-r²SCAN": 8.0, "r²SCAN": 8.0}, "slopes_of_the_formation_energy": {"meV_per_%_of_biaxial_strain": {"(0 0 1), (0 1 0), (1 0 0)": {"HSE06": -142, "DD-r²SCAN": -152, "r²SCAN": -144}}, "meV_per_%_of_strain_under_uniaxial_stress": {"[1 1 0], [1 -1 0], [1 0 -1], [0 1 1], [0 1 -1], [1 0 1]": {"HSE06": -75, "DD-r²SCAN": -80, "r²SCAN": -77}}}}], "levels": [{"transition": "(+1/0)", "above_the_valence_band_eV": {"HSE06": 1.22, "DD-r²SCAN": 1.35, "r²SCAN": 0.93}, "growth_of_its_distance_from_the_valence_band_meV_per_GPa": {"HSE06": 4, "DD-r²SCAN": 5, "r²SCAN": 4}, "growth_of_its_distance_from_the_conduction_band_meV_per_GPa": {"HSE06": -7, "DD-r²SCAN": -7, "r²SCAN": -6}}, {"transition": "(0/-1)", "above_the_valence_band_eV": {"HSE06": 1.76, "DD-r²SCAN": 1.87, "r²SCAN": 1.42}, "growth_of_its_distance_from_the_valence_band_meV_per_GPa": {"HSE06": 6, "DD-r²SCAN": 6, "r²SCAN": 5}, "growth_of_its_distance_from_the_conduction_band_meV_per_GPa": {"HSE06": -8, "DD-r²SCAN": -8, "r²SCAN": -8}}], "agreement_of_the_methods": "Each of the defect's volumes and slopes has 3 methods. Of the 19 that aren't close to zero, they agree on every sign, and their range is a median 6% of the largest size. They agree on the order of the charges' volumes.", "series_in_HSE06": {"hydrostatic_pressure": {"volume_change_%": [-1.5, 0.0, 1.5], "pressure_GPa": [3.59, 0.0, -3.38], "band_gap_eV": [2.214, 2.224, 2.232], "charge_+1": {"change_in_formation_energy_meV": [130, 0, -124], "the_same_at_the_conduction_band_meV": [120, 0, -116], "mean_distance_from_Pt_to_its_4_nearest_C_Å": [2.007, 2.015, 2.023]}, "charge_0": {"change_in_formation_energy_meV": [144, 0, -139], "mean_distance_from_Pt_to_its_4_nearest_C_Å": [2.034, 2.043, 2.051]}, "charge_-1": {"change_in_formation_energy_meV": [163, 0, -158], "mean_distance_from_Pt_to_its_4_nearest_C_Å": [2.063, 2.072, 2.081]}, "(+1/0)_above_the_valence_band_eV": [1.232, 1.218, 1.204], "(0/-1)_above_the_valence_band_eV": [1.779, 1.76, 1.74]}, "biaxial_strain_on_(0 0 1)_unless_another_is_named": {"strain_%": [-2.0, -1.0, 0.0, 1.0, 2.0], "stress_GPa": [-9.89, -4.78, 0.0, 4.47, 8.65], "volume_change_per_unit_strain": 1.33, "band_gap_eV": [2.02, 2.123, 2.224, 2.052, 1.89], "rise_of_the_valence_top_beyond_its_mean_slope_meV": [89, 42, 0, 77, 153], "what_spin–orbit_coupling_would_add_to_that_rise_meV": [-1, -1, 0, -5, -6], "charge_+1": {"plane": ["(0 1 0)", "(0 1 0)", null, "(0 0 1)", "(0 0 1)"], "change_in_formation_energy_meV": [158, 79, 0, -71, -144], "the_same_at_the_conduction_band_meV": [-46, -21, 0, -243, -477], "mean_distance_from_Pt_to_its_4_nearest_C_Å": [2.0, 2.007, 2.015, 2.022, 2.029]}, "charge_0": {"plane": ["(0 0 1)", "(0 0 1)", null, "(1 0 0)", "(1 0 0)"], "change_in_formation_energy_meV": [167, 86, 0, -200, -396], "mean_distance_from_Pt_to_its_4_nearest_C_Å": [2.027, 2.035, 2.043, 2.05, 2.057]}, "charge_-1": {"change_in_formation_energy_meV": [189, 99, 0, -221, -440], "mean_distance_from_Pt_to_its_4_nearest_C_Å": [2.056, 2.064, 2.072, 2.081, 2.089]}, "(+1/0)_above_the_valence_band_eV": [1.227, 1.224, 1.218, 1.09, 0.965], "(0/-1)_above_the_valence_band_eV": [1.782, 1.773, 1.76, 1.739, 1.716]}, "uniaxial_stress_along_[1 1 0]_unless_another_is_named": {"strain_%": [-1.0, 0.0, 1.0], "stress_GPa": [-5.02, 0.0, 4.76], "volume_change_per_unit_strain": 0.7, "band_gap_eV": [2.122, 2.224, 2.128], "rise_of_the_valence_top_beyond_its_mean_slope_meV": [70, 0, 40], "what_spin–orbit_coupling_would_add_to_that_rise_meV": [-6, 0, -4], "charge_+1": {"direction": ["[1 0 -1]", null, "[1 1 0]"], "change_in_formation_energy_meV": [89, 0, -62], "the_same_at_the_conduction_band_meV": [-13, 0, -158], "mean_distance_from_Pt_to_its_4_nearest_C_Å": [2.011, 2.015, 2.02]}, "charge_0": {"direction": ["[1 1 0]", null, "[0 1 1]"], "change_in_formation_energy_meV": [36, 0, -107], "mean_distance_from_Pt_to_its_4_nearest_C_Å": [2.039, 2.043, 2.047]}, "charge_-1": {"change_in_formation_energy_meV": [3, 0, -117], "mean_distance_from_Pt_to_its_4_nearest_C_Å": [2.068, 2.072, 2.077]}, "(+1/0)_above_the_valence_band_eV": [1.165, 1.218, 1.174], "(0/-1)_above_the_valence_band_eV": [1.728, 1.76, 1.749]}}, "run_times": ["HSE06 relaxation and search for lower states of the perfect supercell, in the DFT code (256 atoms): 32 s on one H200.", "HSE06 relaxation and search for lower states, in the DFT code, 3 runs (256 atoms): 27 to 64 s each on one H100.", "HSE06 relaxations and searches for lower states under strain of the perfect supercell, in the DFT code, 5 runs (256 atoms): 44 to 83 s each on one H200.", "HSE06 relaxations and searches for lower states under strain of the perfect supercell, in the DFT code, 2 runs (256 atoms): 42 to 48 s each on one H100.", "HSE06 relaxations and searches for lower states under strain, in the DFT code, 3 runs (256 atoms): 201 to 277 s each on one H100.", "r²SCAN relaxation and search for lower states of the perfect supercell, in the DFT code (256 atoms): 160 s on 8 vCPUs (AMD EPYC).", "r²SCAN relaxation, in the DFT code, 4 runs (256 atoms): 206 to 527 s each on 8 vCPUs (AMD EPYC, Intel Xeon).", "HSE06 relaxation, in the DFT code, 4 runs (256 atoms): 13 to 28 s each on one H100.", "DD-r²SCAN relaxation and search for lower states of the perfect supercell, in the DFT code (256 atoms): 44 s on one H200.", "DD-r²SCAN relaxation and search for lower states, in the DFT code, 3 runs (256 atoms): 45 to 80 s each on one H100.", "r²SCAN relaxation and search for lower states, in the DFT code, 3 runs (256 atoms): 881 to 1,541 s each on 8 vCPUs (Intel Xeon)."]}